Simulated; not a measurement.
{"material": "I4/mmm La₂O₂Te(101) on P-6m2 InSe(0001)", "family": "junctions of semiconductors and insulators", "design": {"substrate": "InSe P-6m2", "film": "La2O2Te", "fit": 1}, "method": "One abrupt interface between two stoichiometric slabs in vacuum, at 0 K, with the film strained to the substrate. Indices are on the axes of each space group's standard setting. Each crystal was relaxed beforehand in r²SCAN+rVV10 in VASP. The learned potential PET-MAD ranked its faces and endings, and with D3 chose the arrangement, and but for magnetic metals and some other magnets set the film's thinning and inner displacements and each slab's far face, which DFT holds as they are. r²SCAN+rVV10 in our DFT code (PAW, 480 eV, dipole correction) relaxed up to 6 Å on each side of the interface, and the same atoms of each slab alone, for up to three pairs of endings. The values are those of the pair with the highest work of separation less the cost of its two cuts, which is the potential's less what the bare slabs gain in DFT. Band edges are those of the unstrained bulk crystals in HSE06, plus any spin–orbit shift from r²SCAN in VASP, lined up by the atoms' potentials in each slab's middle, and followed to the interface along any field there.", "check_against_measurements": {"summary": "The valence offsets were compared with published measurements on 103 pairs, whatever face was measured, and the conduction offsets on 40, many of them derived from measured gaps. They were 0.91 and 0.93 eV off (root mean square). Half of the valence offsets were within 0.38 eV, but 19 missed by over 1 eV, and the worst by 3.9 eV. Sorted afterwards, those with a face that is said to be made neutral by a partly filled plane, or with a warning of a field, did no better than predicting no change, and those with a gap of over 6 eV were about 1.2 eV off. The work and the dipole are unchecked. About a fifth of the library was added after this comparison: most of its magnets, ordered alloys and semimetals, every crystal of over 24 atoms, and those with Pr, Nd or a noble gas.", "properties": {"valence offset": {"bar": "missed, with a mean error in a change of 0.92 eV, against a bar of 0.35 and 1.76 for predicting no change", "least_change_taken_as_resolved": "0.95 eV"}, "conduction offset": {"bar": "missed, with a mean error in a change of 0.70 eV, against a bar of 0.35 and 1.42 for predicting no change", "least_change_taken_as_resolved": "0.95 eV"}}}, "known_limit": "Our DFT code often warns that a k-mesh, which is shifted off Γ, lacks the crystal's symmetry. For 107 bulk crystals with that warning, the HSE06 gaps were within 0.1 eV of VASP's. Its effect on the slabs is untested.", "warnings": ["Nothing tests how far the two crystals would react in time, or whether this interface could be grown. Other faces, endings or oxygen contents can give very different values."], "caution": "Some of these results are doubtful; see the notes after them.", "substrate": {"formula": "InSe", "space_group": "P-6m2", "lattice_lengths_A": [4.026, 4.026, 16.891], "face": "(0001)", "cells_in_the_ending": 1, "outer_planes_before_relaxing": "Se, In at 1.3 Å", "on_the_relaxed_bare_face": "each element's outermost atom lies at a depth of 0.0 Å for Se and 1.3 Å for In", "hse06_gap_eV": 1.1, "r2scan_rvv10_gap_without_spin_orbit_coupling_eV": 0.79, "spin_orbit_coupling_included": true, "bare_ionisation_energy_eV": 5.66, "bare_electron_affinity_eV": 4.56}, "film": {"formula": "La2O2Te", "space_group": "I4/mmm", "lattice_lengths_A": [4.113, 4.113, 13.07], "face": "(101)", "cells_in_the_ending": 1, "outer_planes_before_relaxing": "La, O at 0.4 Å, Te at 1.3 Å, O at 2.3 Å", "on_the_relaxed_bare_face": "each element's outermost atom lies at a depth of 0.0 Å for La, 0.1 Å for O and 1.1 Å for Te", "note": "The lattice lengths are the unstrained crystal's, and the bare levels the strained film's.", "hse06_gap_eV": 2.62, "r2scan_rvv10_gap_without_spin_orbit_coupling_eV": 2.46, "spin_orbit_coupling_included": true, "bare_ionisation_energy_eV": 3.0, "bare_electron_affinity_eV": 0.38}, "fit": "2 cells of La₂O₂Te(101) on 4 of InSe(0001), with [010] along [11-20], in 56.1 Å² and 114 atoms; the film is strained by +1.8% and −2.1% in the plane and +0.3% along its normal", "values": {"valence_offset_eV": 1.31, "conduction_offset_eV": 2.83, "work_of_separation_J_per_m2": 0.36, "shortest_distance_across_A": 3.29, "interface_dipole_eV": -1.35, "alignment": "a broken gap (type III), with the lower conduction edge in InSe and the higher valence edge in La₂O₂Te"}, "standard_errors": {"valence_offset_eV": 0.2, "conduction_offset_eV": 0.2, "interface_dipole_eV": 0.2}, "definitions": {"valence_offset_eV": "The film's valence edge less the substrate's.", "conduction_offset_eV": "The film's conduction edge less the substrate's.", "work_of_separation_J_per_m2": "The energy to part the interface into two relaxed slabs, with the film still strained.", "shortest_distance_across_A": "The shortest distance between an atom of the substrate and one of the film.", "interface_dipole_eV": "How far joining raises the film's levels against the substrate's, from where a common vacuum level puts them.", "standard_errors": "Rough allowances for tied endings, a field in a slab, charge in r²SCAN's bands or a semimetal's gap on the k-mesh. They aren't statistical, and leave out the method's own error."}, "search": ["the learned potential PET-MAD, with D3's dispersion, relaxed 32 placings, and has a work of separation of 0.53 J/m² for this one", "InSe ends, before relaxing and in one cell of its face, in Se, In at 1.3 Å", "La₂O₂Te ends, before relaxing and in one cell of its face, in La, O at 0.4 Å, Te at 1.3 Å, O at 2.3 Å"], "other_endings": [], "bonding": "shortest distance across 3.29 Å (La–Se, the film's atom first); contacts within 1.17 times their covalent radii and 0.7 Å of both atoms' shortest: La–Se 7.1 per nm² at 3.29–3.76 Å", "structure": {"cell_A": [[4.026, 0.0, 0.0], [0.0, 13.946, 0.0], [0.0, 0.0, 64.8]], "symbols": "Se In In Se Se In In Se Se In In Se Se In In Se Se In In Se Se In In Se Se In In Se Se In In Se Se In In Se Se In In Se Se In In Se Se In In Se Se In In Se Se In In Se Se In In Se Se In In Se La O Te O La La O Te O La La O Te O La La O Te O La La O Te O La La O Te O La La O Te O La La O Te O La La O Te O La La O Te O La", "substrate_atoms": 64, "positions_from_the_learned_potential_A": [[0.0, 0.01, 6.63], [0.0, 2.33, 7.9], [0.0, 2.32, 10.69], [0.0, 0.0, 11.96], [2.01, 1.16, 15.08], [0.0, 0.0, 16.35], [0.0, 0.0, 19.14], [2.01, 1.16, 20.41], [0.0, 0.0, 23.53], [0.0, 2.32, 24.8], [0.0, 2.32, 27.58], [0.0, 0.0, 28.85], [2.01, 1.16, 31.97], [4.03, 0.01, 33.23], [0.03, 0.01, 36.03], [2.04, 1.1, 37.4], [2.02, 3.49, 6.63], [2.02, 5.82, 7.9], [2.01, 5.81, 10.69], [2.01, 3.49, 11.96], [0.0, 4.65, 15.08], [2.01, 3.49, 16.35], [2.01, 3.49, 19.14], [0.0, 4.65, 20.41], [2.01, 3.49, 23.53], [2.01, 5.81, 24.8], [2.01, 5.81, 27.58], [2.01, 3.49, 28.85], [0.0, 4.65, 31.97], [2.01, 3.48, 33.22], [2.02, 3.39, 36.03], [0.01, 4.63, 37.24], [0.0, 6.98, 6.63], [0.0, 9.3, 7.9], [0.0, 9.3, 10.69], [0.0, 6.97, 11.96], [2.01, 8.14, 15.08], [0.0, 6.97, 16.35], [0.0, 6.97, 19.14], [2.01, 8.14, 20.41], [0.0, 6.97, 23.53], [0.0, 9.3, 24.8], [0.0, 9.3, 27.58], [0.0, 6.97, 28.85], [2.01, 8.14, 31.97], [4.02, 6.98, 33.22], [0.01, 7.03, 36.0], [2.02, 8.11, 37.4], [2.02, 10.47, 6.63], [2.02, 12.79, 7.9], [2.01, 12.78, 10.69], [2.01, 10.46, 11.96], [0.0, 11.62, 15.08], [2.01, 10.46, 16.35], [2.01, 10.46, 19.14], [0.0, 11.62, 20.41], [2.01, 10.46, 23.53], [2.01, 12.78, 24.8], [2.01, 12.78, 27.58], [2.01, 10.46, 28.85], [0.0, 11.62, 31.97], [2.01, 10.46, 33.22], [2.03, 10.39, 36.04], [0.02, 11.63, 37.34], [0.17, 9.98, 58.17], [2.19, 8.94, 58.05], [0.17, 5.46, 57.07], [0.17, 9.22, 56.07], [2.19, 8.02, 55.8], [2.18, 4.02, 54.43], [2.19, 9.76, 54.12], [0.17, 6.59, 53.15], [2.18, 3.43, 52.17], [2.18, 9.24, 51.8], [2.18, 5.21, 50.57], [0.17, 4.03, 50.2], [0.17, 7.85, 49.21], [2.18, 4.69, 48.24], [0.17, 3.52, 47.87], [2.18, 6.46, 46.63], [0.17, 5.29, 46.26], [0.17, 9.11, 45.28], [2.19, 5.94, 44.34], [0.18, 4.73, 43.97], [2.19, 7.69, 42.65], [0.18, 6.5, 42.42], [0.16, 10.28, 41.39], [2.2, 6.81, 40.48], [0.19, 5.79, 40.23], [2.19, 3.01, 58.17], [0.18, 1.97, 58.05], [2.19, 12.44, 57.07], [2.19, 2.25, 56.07], [0.17, 1.05, 55.8], [0.17, 10.99, 54.43], [0.17, 2.79, 54.12], [2.19, 13.57, 53.15], [0.17, 10.41, 52.17], [0.17, 2.26, 51.8], [0.17, 12.18, 50.57], [2.19, 11.01, 50.2], [2.19, 0.88, 49.21], [0.17, 11.66, 48.24], [2.18, 10.49, 47.87], [0.17, 13.44, 46.63], [2.19, 12.26, 46.26], [2.19, 2.13, 45.28], [0.17, 12.93, 44.31], [2.18, 11.72, 43.95], [0.16, 0.7, 42.55], [2.18, 13.46, 42.32], [2.18, 3.32, 41.37], [0.16, 13.76, 40.38], [2.17, 12.72, 40.13]], "relaxed_positions_A": [[0.0, 0.01, 6.63], [0.0, 2.33, 7.9], [0.0, 2.32, 10.69], [0.0, 0.0, 11.96], [2.01, 1.16, 15.08], [0.0, 0.0, 16.35], [0.0, 0.0, 19.14], [2.01, 1.16, 20.41], [0.0, 0.0, 23.53], [0.0, 2.32, 24.8], [0.0, 2.32, 27.58], [0.0, 0.0, 28.85], [2.01, 1.16, 31.97], [4.03, 0.01, 33.25], [0.01, 0.01, 36.04], [2.02, 1.13, 37.36], [2.02, 3.49, 6.63], [2.02, 5.82, 7.9], [2.01, 5.81, 10.69], [2.01, 3.49, 11.96], [0.0, 4.65, 15.08], [2.01, 3.49, 16.35], [2.01, 3.49, 19.14], [0.0, 4.65, 20.41], [2.01, 3.49, 23.53], [2.01, 5.81, 24.8], [2.01, 5.81, 27.58], [2.01, 3.49, 28.85], [0.0, 4.65, 31.97], [2.01, 3.48, 33.22], [2.01, 3.4, 36.0], [-0.0, 4.63, 37.18], [0.0, 6.98, 6.63], [0.0, 9.3, 7.9], [0.0, 9.3, 10.69], [0.0, 6.97, 11.96], [2.01, 8.14, 15.08], [0.0, 6.97, 16.35], [0.0, 6.97, 19.14], [2.01, 8.14, 20.41], [0.0, 6.97, 23.53], [0.0, 9.3, 24.8], [0.0, 9.3, 27.58], [0.0, 6.97, 28.85], [2.01, 8.14, 31.97], [4.03, 6.98, 33.23], [-0.0, 7.03, 36.0], [2.01, 8.12, 37.36], [2.02, 10.47, 6.63], [2.02, 12.79, 7.9], [2.01, 12.78, 10.69], [2.01, 10.46, 11.96], [0.0, 11.62, 15.08], [2.01, 10.46, 16.35], [2.01, 10.46, 19.14], [0.0, 11.62, 20.41], [2.01, 10.46, 23.53], [2.01, 12.78, 24.8], [2.01, 12.78, 27.58], [2.01, 10.46, 28.85], [0.0, 11.62, 31.97], [2.01, 10.46, 33.24], [2.02, 10.4, 36.03], [0.01, 11.61, 37.31], [0.17, 9.99, 58.18], [2.19, 8.94, 58.06], [0.17, 5.47, 57.08], [0.17, 9.23, 56.08], [2.19, 8.02, 55.82], [2.18, 4.02, 54.44], [2.19, 9.77, 54.13], [0.17, 6.59, 53.16], [2.19, 3.44, 52.19], [2.19, 9.24, 51.81], [2.18, 5.21, 50.58], [0.17, 4.04, 50.21], [0.17, 7.85, 49.23], [2.19, 4.69, 48.25], [0.17, 3.52, 47.88], [2.18, 6.46, 46.64], [0.17, 5.29, 46.27], [0.17, 9.11, 45.29], [2.19, 5.94, 44.33], [0.18, 4.72, 43.99], [2.19, 7.7, 42.65], [0.18, 6.51, 42.4], [0.17, 10.27, 41.36], [2.2, 6.8, 40.42], [0.19, 5.76, 40.27], [2.19, 3.01, 58.18], [0.18, 1.97, 58.06], [2.19, 12.44, 57.08], [2.19, 2.25, 56.08], [0.18, 1.05, 55.82], [0.17, 10.99, 54.44], [0.17, 2.79, 54.13], [2.19, 13.57, 53.16], [0.17, 10.41, 52.19], [0.17, 2.27, 51.81], [0.17, 12.18, 50.58], [2.19, 11.01, 50.21], [2.19, 0.88, 49.23], [0.17, 11.66, 48.25], [2.19, 10.5, 47.88], [0.17, 13.44, 46.64], [2.19, 12.27, 46.27], [2.19, 2.13, 45.29], [0.17, 12.93, 44.3], [2.18, 11.72, 43.97], [0.17, 0.71, 42.58], [2.18, 13.46, 42.32], [2.19, 3.3, 41.35], [0.16, 13.77, 40.34], [2.17, 12.73, 40.18]], "largest_force_eV_per_A": 0.022}, "notes_on_the_results": {"warnings": ["The slab of La₂O₂Te carries a field, by which its levels are put 0.15 eV higher at the interface than in its middle. The values are less sure for that.", "In r²SCAN's narrower gaps the two crystals' bands overlap, so charge that passes between them may make the offsets too small."]}, "run_times": ["structure search with the learned potential PET-MAD and D3 (114 atoms): 77 s on 16 vCPUs (Intel Xeon).", "r²SCAN+rVV10 potentials and edges of a bulk crystal in our DFT code, 2 runs (5 to 8 atoms): 6 to 7 s each on 16 vCPUs (AMD EPYC).", "HSE06 band edges of a bulk crystal in our DFT code, 2 runs (5 to 8 atoms): 10 to 17 s each on 16 vCPUs (AMD EPYC, Intel Xeon).", "r²SCAN+rVV10 relaxation of a slab in our DFT code, 3 runs (50 to 114 atoms): 64 to 1,046 s each on 16 vCPUs (Intel Xeon).", "r²SCAN+rVV10 single point of a slab in our DFT code, 3 runs (50 to 114 atoms): 72 to 663 s each on 16 vCPUs (Intel Xeon)."]}